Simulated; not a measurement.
{"material": "Fddd BaAu₂P₄(001) on F-43m InSb(110)", "family": "junctions of semiconductors and insulators", "design": {"substrate": "InSb", "film": "BaAu2P4", "fit": 1}, "method": "One abrupt interface between two stoichiometric slabs in vacuum, at 0 K, with the film strained to the substrate. Indices are on the axes of each space group's standard setting. Each crystal was relaxed beforehand in r²SCAN+rVV10 in VASP. The learned potential PET-MAD ranked its faces and endings, and with D3 chose the arrangement, and but for magnetic metals and some other magnets set the film's thinning and inner displacements and each slab's far face, which DFT holds as they are. r²SCAN+rVV10 in our DFT code (PAW, 480 eV, dipole correction) relaxed up to 6 Å on each side of the interface, and the same atoms of each slab alone, for up to three pairs of endings. The values are those of the pair with the highest work of separation less the cost of its two cuts, which is the potential's less what the bare slabs gain in DFT. A further search with PET-MAD and D3 then tried BaAu₂P₄(001) with another cut, which needs a doubled cell. Its best pair of endings was relaxed in the same way, with its next if that was within 0.5 J/m², unless the potential put them over 1.5 J/m² behind the first search's best. They're ranked against single points of the first search's leading pair on that build, whose relaxed bare substrate they use where they share it. In that ranking the cuts' costs are from the bare slabs' DFT energies, with the potential's allowance for one face of a slab having relaxed more than the other. Any lead of under 0.4 J/m² then counts as a tie. Band edges are those of the unstrained bulk crystals in HSE06, plus any spin–orbit shift, lined up by the atoms' potentials in each slab's middle, and followed to the interface along any field there. The spin–orbit shifts of InSb are HSE06's own, on that build. They're how far the whole zone's edges move, against the mean potential, when the coupling is turned on. The spin–orbit shifts of BaAu₂P₄ are from r²SCAN in VASP.", "check_against_measurements": {"summary": "The valence offsets were compared with published measurements on 103 pairs, whatever face was measured, and the conduction offsets on 40, many of them derived from measured gaps. They were 0.91 and 0.93 eV off (root mean square). Half of the valence offsets were within 0.38 eV, but 19 missed by over 1 eV, and the worst by 3.9 eV. Sorted afterwards, those with a face that is said to be made neutral by a partly filled plane, or with a warning of a field, did no better than predicting no change, and those with a gap of over 6 eV were about 1.2 eV off. The work and the dipole are unchecked. About a fifth of the library was added after this comparison: most of its magnets, ordered alloys and semimetals, every crystal of over 24 atoms, and those with Pr, Nd or a noble gas.", "properties": {"valence offset": {"bar": "missed, with a mean error in a change of 0.92 eV, against a bar of 0.35 and 1.76 for predicting no change", "least_change_taken_as_resolved": "0.95 eV"}, "conduction offset": {"bar": "missed, with a mean error in a change of 0.70 eV, against a bar of 0.35 and 1.42 for predicting no change", "least_change_taken_as_resolved": "0.95 eV"}}}, "known_limit": "Our DFT code often warns that a k-mesh, which is shifted off Γ, lacks the crystal's symmetry. For 107 bulk crystals with that warning, the HSE06 gaps were within 0.1 eV of VASP's. Its effect on the slabs is untested.", "warnings": ["Nothing tests how far the two crystals would react in time, or whether this interface could be grown. Other faces, endings or oxygen contents can give very different values."], "caution": "Some of these results are doubtful; see the notes after them.", "substrate": {"formula": "InSb", "space_group": "F-43m", "lattice_lengths_A": [6.528, 6.528, 6.528], "face": "(110)", "cells_in_the_ending": 1, "outer_planes_before_relaxing": "InSb, InSb at 2.3 Å", "on_the_relaxed_bare_face": "each element's outermost atom lies at a depth of 0.0 Å for Sb and 0.8 Å for In", "hse06_gap_eV": 0.06, "r2scan_rvv10_gap_without_spin_orbit_coupling_eV": 0.1, "spin_orbit_coupling_included": true, "bare_ionisation_energy_eV": 4.57, "bare_electron_affinity_eV": 4.51}, "film": {"formula": "BaAu2P4", "space_group": "Fddd", "lattice_lengths_A": [6.518, 8.895, 21.862], "face": "(001)", "cells_in_the_ending": 2, "outer_planes_before_relaxing": "Ba, Au₂P₄ at 1.8 Å", "on_the_relaxed_bare_face": "each element's outermost atom lies at a depth of 0.0 Å for Ba, 0.9 Å for P and 1.1 Å for Au", "note": "The lattice lengths are the unstrained crystal's, and the bare levels the strained film's.", "hse06_gap_eV": 0.75, "r2scan_rvv10_gap_without_spin_orbit_coupling_eV": 0.48, "spin_orbit_coupling_included": true, "bare_ionisation_energy_eV": 3.01, "bare_electron_affinity_eV": 2.25}, "fit": "2 cells of BaAu₂P₄(001) on 2 of InSb(110), with [100] along [001], in 60.3 Å² and 110 atoms; the film is strained by +3.8% and +0.1% in the plane and −1.6% along its normal", "values": {"valence_offset_eV": null, "conduction_offset_eV": null, "work_of_separation_J_per_m2": null, "shortest_distance_across_A": 2.81, "interface_dipole_eV": null, "alignment": null}, "standard_errors": {"work_of_separation_J_per_m2": null, "valence_offset_eV": null, "conduction_offset_eV": null, "interface_dipole_eV": null, "shortest_distance_across_A": 0.13}, "definitions": {"valence_offset_eV": "The film's valence edge less the substrate's.", "conduction_offset_eV": "The film's conduction edge less the substrate's.", "work_of_separation_J_per_m2": "The energy to part the interface into two relaxed slabs, with the film still strained.", "shortest_distance_across_A": "The shortest distance between an atom of the substrate and one of the film.", "interface_dipole_eV": "How far joining raises the film's levels against the substrate's, from where a common vacuum level puts them.", "standard_errors": "Rough allowances for tied endings, a field in a slab, charge in r²SCAN's bands or a semimetal's gap on the k-mesh. They aren't statistical, and leave out the method's own error."}, "search": ["InSb ends, before relaxing and in one cell of its face, in InSb, InSb at 2.3 Å", "BaAu₂P₄(001) is made neutral by a partly filled outer plane, and ends, before relaxing and in 2 cells of its face, in Ba, Au₂P₄ at 1.8 Å"], "other_endings": null, "bonding": "shortest distance across 2.81 Å (P–In, the film's atom first); contacts within 1.17 times their covalent radii and 0.7 Å of both atoms' shortest: P–In 1.7 per nm² at 2.81 Å, Au–In 1.7 per nm² at 3.20 Å, Ba–Sb 3.3 per nm² at 3.57–4.13 Å, Ba–In 3.3 per nm² at 3.63–4.11 Å", "structure": {"cell_A": [[0.0, 6.528, 0.0], [-9.231, 0.0, 0.0], [0.0, 0.0, 61.44]], "symbols": "In Sb In Sb In Sb In Sb In Sb In Sb In Sb In Sb In Sb In Sb In Sb In Sb In Sb In Sb In Sb In Sb In Sb In Sb In Sb In Sb Ba P P P P Au Au Au Au P P P P Ba Ba P P P P Au Au Au Au P P P P Ba Ba P P P P Au Au Au Au P P P P Ba Ba P P P P Au Au Au Au P P P P Ba Ba P P P P Au Au Au Au P P P P Ba", "substrate_atoms": 40, "positions_from_the_learned_potential_A": [[-2.31, 3.73, 7.56], [-4.62, 5.1, 6.74], [-4.61, 6.47, 9.24], [-2.3, 1.58, 9.34], [-2.31, 3.26, 11.61], [-4.62, 4.9, 11.61], [-4.62, 0.0, 13.92], [-2.31, 1.63, 13.92], [-2.31, 3.26, 16.23], [-4.62, 4.9, 16.23], [-4.62, 0.0, 18.53], [-2.31, 1.63, 18.53], [-2.31, 3.26, 20.84], [-4.62, 4.9, 20.84], [-4.62, 0.0, 23.15], [-2.31, 1.63, 23.15], [-2.37, 3.19, 25.5], [-4.59, 4.93, 25.5], [-4.31, 0.13, 27.73], [-2.38, 2.09, 28.13], [-6.93, 3.73, 7.56], [-9.23, 5.1, 6.74], [-9.22, 6.47, 9.24], [-6.92, 1.58, 9.34], [-6.92, 3.26, 11.61], [0.0, 4.9, 11.61], [0.0, 0.0, 13.92], [-6.92, 1.63, 13.92], [-6.92, 3.26, 16.23], [0.0, 4.9, 16.23], [0.0, 0.0, 18.53], [-6.92, 1.63, 18.53], [-6.92, 3.26, 20.84], [0.0, 4.9, 20.84], [0.0, 0.0, 23.15], [-6.92, 1.63, 23.15], [-6.92, 3.34, 25.35], [-0.08, 4.89, 25.51], [-0.19, 0.59, 27.29], [-6.8, 1.63, 27.55], [-5.04, 3.24, 54.7], [-4.02, 6.13, 53.71], [-6.06, 0.37, 53.7], [-8.6, 2.97, 53.83], [-1.48, 3.52, 53.82], [-2.58, 1.45, 53.58], [-7.5, 5.04, 53.58], [-0.42, 6.51, 52.1], [-5.03, 3.25, 51.61], [-3.71, 5.22, 51.7], [-6.36, 1.29, 51.7], [-8.43, 2.0, 51.85], [-1.64, 4.5, 51.84], [-2.58, 1.57, 50.08], [-7.47, 4.93, 50.08], [-6.3, 1.99, 48.42], [-3.77, 4.53, 48.42], [-1.69, 5.25, 48.42], [-8.38, 1.26, 48.42], [-0.42, 3.26, 48.25], [-5.03, 6.52, 48.25], [-2.73, 1.63, 46.56], [-7.34, 4.89, 46.56], [-6.07, 2.89, 46.4], [-4.0, 3.62, 46.4], [-1.46, 6.16, 46.4], [-8.61, 0.36, 46.4], [-0.42, 3.26, 44.72], [-5.03, 6.52, 44.72], [-4.0, 2.89, 43.04], [-6.07, 3.62, 43.04], [-8.61, 6.16, 43.04], [-1.46, 0.36, 43.04], [-2.73, 4.89, 42.88], [-7.34, 1.62, 42.88], [-0.42, 3.26, 41.19], [-5.03, 6.52, 41.19], [-3.76, 1.99, 41.02], [-6.3, 4.52, 41.02], [-8.38, 5.25, 41.02], [-1.69, 1.26, 41.02], [-2.73, 4.89, 39.34], [-7.34, 1.62, 39.34], [-6.3, 5.25, 37.66], [-3.77, 1.26, 37.66], [-1.69, 1.99, 37.66], [-8.38, 4.53, 37.66], [-0.42, 6.52, 37.5], [-5.03, 3.26, 37.5], [-2.73, 4.89, 35.81], [-7.34, 1.63, 35.81], [-6.07, 6.16, 35.65], [-4.0, 0.36, 35.65], [-1.46, 2.89, 35.65], [-8.61, 3.62, 35.65], [-0.58, 0.06, 33.89], [-4.91, 3.22, 33.96], [-3.91, 6.17, 32.14], [-5.98, 0.29, 32.51], [-8.74, 3.01, 32.43], [-1.57, 3.72, 32.14], [-2.74, 1.68, 31.84], [-7.34, 4.91, 32.42], [-0.6, 0.24, 30.31], [-4.9, 3.11, 30.42], [-3.82, 5.17, 30.13], [-6.32, 1.24, 30.56], [-8.35, 2.06, 30.48], [-1.66, 4.7, 30.14], [-7.35, 4.77, 29.07]], "relaxed_positions_A": [[-2.31, 3.73, 7.56], [-4.62, 5.1, 6.74], [-4.61, 6.47, 9.24], [-2.3, 1.58, 9.34], [-2.31, 3.26, 11.61], [-4.62, 4.9, 11.61], [-4.62, 0.0, 13.92], [-2.31, 1.63, 13.92], [-2.31, 3.26, 16.23], [-4.62, 4.9, 16.23], [-4.62, 0.0, 18.53], [-2.31, 1.63, 18.53], [-2.31, 3.26, 20.84], [-4.62, 4.9, 20.84], [-4.62, 0.0, 23.15], [-2.31, 1.63, 23.15], [-2.37, 3.18, 25.51], [-4.59, 4.9, 25.47], [-4.25, 0.03, 27.76], [-2.36, 2.06, 28.13], [-6.93, 3.73, 7.56], [-9.23, 5.1, 6.74], [-9.22, 6.47, 9.24], [-6.92, 1.58, 9.34], [-6.92, 3.26, 11.61], [0.0, 4.9, 11.61], [0.0, 0.0, 13.92], [-6.92, 1.63, 13.92], [-6.92, 3.26, 16.23], [0.0, 4.9, 16.23], [0.0, 0.0, 18.53], [-6.92, 1.63, 18.53], [-6.92, 3.26, 20.84], [0.0, 4.9, 20.84], [0.0, 0.0, 23.15], [-6.92, 1.63, 23.15], [-6.94, 3.32, 25.37], [-0.07, 4.92, 25.52], [-0.11, 0.67, 27.27], [-6.7, 1.66, 27.61], [-5.04, 3.23, 54.78], [-4.02, 6.11, 53.78], [-6.07, 0.35, 53.78], [-8.6, 2.96, 53.91], [-1.48, 3.5, 53.9], [-2.58, 1.44, 53.66], [-7.5, 5.02, 53.66], [-0.42, 6.5, 52.18], [-5.04, 3.23, 51.69], [-3.71, 5.2, 51.78], [-6.36, 1.27, 51.77], [-8.43, 1.98, 51.93], [-1.64, 4.48, 51.92], [-2.58, 1.56, 50.16], [-7.47, 4.92, 50.16], [-6.3, 1.98, 48.49], [-3.77, 4.51, 48.49], [-1.69, 5.24, 48.49], [-8.38, 1.25, 48.49], [-0.42, 3.24, 48.33], [-5.04, 6.51, 48.33], [-2.73, 1.61, 46.64], [-7.34, 4.87, 46.64], [-6.07, 2.88, 46.48], [-4.0, 3.61, 46.48], [-1.46, 6.14, 46.48], [-8.61, 0.34, 46.48], [-0.42, 3.24, 44.8], [-5.03, 6.51, 44.8], [-4.0, 2.88, 43.12], [-6.07, 3.61, 43.12], [-8.61, 6.14, 43.12], [-1.46, 0.34, 43.12], [-2.73, 4.87, 42.96], [-7.34, 1.61, 42.96], [-0.42, 3.24, 41.27], [-5.04, 6.51, 41.27], [-3.77, 1.98, 41.1], [-6.3, 4.51, 41.1], [-8.38, 5.24, 41.1], [-1.69, 1.25, 41.1], [-2.73, 4.87, 39.42], [-7.34, 1.61, 39.42], [-6.3, 5.24, 37.74], [-3.77, 1.25, 37.74], [-1.69, 1.98, 37.74], [-8.38, 4.51, 37.74], [-0.42, 6.51, 37.58], [-5.04, 3.24, 37.58], [-2.73, 4.87, 35.89], [-7.34, 1.61, 35.89], [-6.07, 6.14, 35.73], [-4.0, 0.34, 35.73], [-1.46, 2.88, 35.73], [-8.61, 3.61, 35.73], [-0.62, 0.07, 33.99], [-4.91, 3.21, 34.02], [-3.98, 6.19, 32.17], [-6.04, 0.33, 32.57], [-8.74, 2.96, 32.48], [-1.57, 3.72, 32.24], [-2.76, 1.69, 31.92], [-7.38, 4.9, 32.48], [-0.6, 0.26, 30.4], [-4.92, 3.1, 30.44], [-3.84, 5.18, 30.17], [-6.35, 1.22, 30.58], [-8.37, 2.1, 30.49], [-1.68, 4.72, 30.21], [-7.38, 4.8, 29.17]], "largest_force_eV_per_A": 0.033}, "notes_on_the_results": {"warnings": ["Spin–orbit coupling may close or invert InSb's gap, so its edges may be out by a few tenths of an eV.", "BaAu₂P₄'s bare levels, and so the dipole, are those of its partly filled plane, and may be far from a real surface's. So may the line-up, where the crystals hardly bond.", "Another arrangement ties with the reported one, so its values could have come first.", "The comparison with measurements was made on an earlier build than this pair's runs, and wasn't repeated on theirs.", "The comparison with measurements had no search of the whole zone, and took every spin–orbit shift from r²SCAN, so it doesn't test how the edges of InSb are found here."], "why_null": "Values of work_of_separation_J_per_m2, interface_dipole_eV, other_endings, valence_offset_eV, conduction_offset_eV and alignment that aren't known to be sound are left out."}, "run_times": ["structure search with the learned potential PET-MAD and D3 (110 atoms): 208 s on 16 vCPUs (AMD EPYC).", "r²SCAN+rVV10 potentials and edges of a bulk crystal in our DFT code, 2 runs (2 to 14 atoms): 5 to 11 s each on 16 vCPUs (AMD EPYC).", "HSE06 band edges of a bulk crystal in our DFT code, 2 runs (2 to 14 atoms): 6 to 13 s each on 16 vCPUs (AMD EPYC).", "r²SCAN+rVV10 relaxation of a slab in our DFT code, 3 runs (40 to 110 atoms): 58 to 331 s each on 16 vCPUs (AMD EPYC).", "r²SCAN+rVV10 single point of a slab in our DFT code, 3 runs (40 to 110 atoms): 19 to 132 s each on 16 vCPUs (AMD EPYC).", "structure search with the learned potential PET-MAD and D3 (110 atoms): 259 s on 16 vCPUs (AMD EPYC).", "r²SCAN+rVV10 single point of a slab in our DFT code, 5 runs (40 to 110 atoms): 46 to 364 s each on 8 vCPUs (Intel Xeon).", "potentials and band edges of a bulk crystal in our DFT code, in r²SCAN+rVV10, 2 runs (2 to 14 atoms): 6 to 9 s each on 16 vCPUs (AMD EPYC, Intel Xeon).", "r²SCAN+rVV10 relaxation of a slab in our DFT code, 2 runs (70 to 110 atoms): 152 to 242 s each on 16 vCPUs (Intel Xeon).", "energies of bare slabs, with their faces cut and relaxed, in the learned potential PET-MAD with D3 (70 atoms): 53 s on 4 vCPUs (AMD EPYC).", "HSE06 band edges of InSb, at listed points and over the zone, in our DFT code (2 atoms): 8 s on 16 vCPUs (AMD EPYC).", "HSE06 band edges of InSb over the zone, without and with spin–orbit coupling, each started from r²SCAN, in our DFT code (2 atoms): 74 s on 16 vCPUs (Intel Xeon).", "HSE06 band edges of BaAu₂P₄, at listed points and over the zone, in our DFT code (14 atoms): 24 s on 16 vCPUs (Intel Xeon)."]}